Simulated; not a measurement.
{"property": "nucleation of a metal on a surface: a small cluster, flat against heaped", "metal": "Ru", "atoms": 3, "substrate": "bare wurtzite ZnO(10-10)", "series": ["Ru clusters on bare wurtzite ZnO(10-10), by the number of atoms", "Clusters of 3 atoms on bare wurtzite ZnO(10-10), by the metal", "Clusters of 3 Ru atoms, by the substrate"], "slab": "The slab was cut from the bulk crystal, with 4 bilayers, of which the lowest 2 are held. Its back is bare and relaxed. Its cell has 128 atoms.", "method": "Plane-wave PAW DFT, with a dipole correction, a 2×2 k-mesh shifted off Γ and 0.03 eV of Gaussian smearing, from which the energies are extrapolated to none. r²SCAN+rVV10 (cutoff 570 eV) chose the structures. PBEsol (510 eV) and rev-vdW-DF2 (510 eV) relaxed those again wherever they give a value, with no wider search. All are on r²SCAN+rVV10's lattice. In the DFT code each final energy had a search for lower electronic states with collinear spins, which doesn't try every magnetic order. There is no spin–orbit, zero-point or thermal term, and no vibrations were calculated. The free atom is in each method's lowest state, which needn't be the real atom's.", "search": "The learned potentials PET-MAD-S v1.6.0 and PET-OMat-S v1.0.0 (with D3) and a third one relaxed 390 random, grown and altered starts, and any that split or came within 4.3 Å of its periodic image was dropped. r²SCAN+rVV10 at 450 eV on a 1×1 k-mesh shifted off Γ began to relax 19 of their low structures, and went on with 4, of which 2 had the full settings. A potential also chose some of the relaxations' steps, but every structure here ends on DFT's own forces (at most 0.06 eV/Å, or 0.08 in the other relaxed methods). In PBEsol the lone adatom is a lower one, at another site or spin than the one that is printed, from a separate search for its diffusion in the same cell. The clusters had no such search, so that is left out of the agreement on the binding's sign.", "definitions": "A cluster is heaped if an atom sits on top of others, or stands over 1.2 Å above one and clearly further from the slab, so an upright one counts. Any other is called flat, and can be tilted, puckered or even three-dimensional. Either may be a saddle. One under which a bond of the slab has parted counts apart, as reacted. Reactions, alloying and defects weren't searched for. But for their difference, the energies are of the lower of flat and heaped, and a positive binding is a gain.", "known_errors": "This method missed our own marks against measurements. In r²SCAN+rVV10, dimers' binding on metals had a median error of 47% (0.09 eV; always guessing the measured median gives 34%), too strong in 6 of 14, with the right sign in 10 of 11 changes over 0.1 eV. Lone atoms' binding, nearly all on metals, had a median error of 26% (0.53 eV; always guessing the measured median gives 15%), too strong in 21 of 26, with the right sign in 48 of 62 changes over 0.1 eV. Whether the flat cluster of six is the lower gave the observed wetting in 50 of 59 pairs, and wrongly said 'wets' in 9 and 'does not wet' in 0, while guessing that metals alone are wetted gets 50. No nitride, silica or passivated face was among these. A search of twice the effort from another seed, on 25 random pairs of this sort, ended over 0.1 eV lower for 8 of 129 structures and as much higher for 1 (by at most 1.2 eV, or 11% of that one's binding against free atoms). It found 6 forms that the first hadn't, and missed 3. With a denser mesh (and a metal one layer thicker) or a wider sheet, the binding per atom of 12 clusters of four against free atoms moved by at most 0.09 eV (2%). Heaped less flat moved by at most 0.11 eV (10% of its mean size), but for one case whose new search missed the lowest heap, by 2.0 eV.", "doubts": ["Some of these results are doubtful; see the notes after them."], "note": "Its flat form's atoms differ in height by 1.0 Å, so that form isn't a level layer.", "energies_eV": {"heaped less flat, for the whole cluster (positive if flat is lower)": {"r²SCAN+rVV10": 0.79, "PBEsol": 0.77, "rev-vdW-DF2": 0.71}, "binding per atom, against lone adatoms": {"r²SCAN+rVV10": 1.48, "PBEsol": 1.92, "rev-vdW-DF2": 1.77}, "binding of the last atom, against a lone adatom": {"r²SCAN+rVV10": 2.27, "PBEsol": 2.63, "rev-vdW-DF2": 2.36}, "energy per atom over the bulk metal": {"r²SCAN+rVV10": 2.84, "PBEsol": 3.27, "rev-vdW-DF2": 3.01}, "binding per atom, against free atoms": {"r²SCAN+rVV10": 3.83, "PBEsol": 4.5, "rev-vdW-DF2": 4.15}}, "agreement_on_the_sign": {"heaped less flat, for the whole cluster (positive if flat is lower)": "all 3 methods agree", "binding per atom, against lone adatoms": "all 2 methods agree"}, "structures_in_r²SCAN+rVV10": {"surface_cell_ang": [[12.9, 0.0], [0.0, 10.39]], "flat": {"shape": "planar", "raised_atoms": 0, "distances_between_neighbours_ang": [2.31, 2.38, 2.38], "each_atom's_nearest_in_the_slab_ang": ["Zn 2.94, Zn 2.94", "O 2.10", "O 2.10"], "heights_over_the_clean_slab's_highest_atom_but_H_ang": [2.62, 1.62, 1.62], "largest_move_of_a_slab_atom_but_H_ang": 0.49, "bader_charge_e": 0.48, "atoms'_Hirshfeld_moments_muB": [2.5, 1.7, 1.7], "moment_of_the_cell_muB": 6.0, "highest_filled_and_lowest_empty_level_on_the_mesh_from_the_vacuum_eV": [-4.43, -3.77], "binding_within_the_cluster_lifted_off_and_frozen_eV": 6.57, "binding_of_that_frozen_cluster_to_the_slab_eV": 4.91, "distance_to_its_periodic_image_ang": 8.7, "atoms_from_its_middle_ang": ["Ru 0.00 1.21 0.67", "Ru 1.16 -0.61 -0.33", "Ru -1.16 -0.61 -0.33"], "nearest_slab_atoms_ang": ["O -1.62 -1.91 -1.92", "O 1.62 -1.91 -1.91", "Zn -1.52 1.41 -1.84", "Zn 1.52 1.42 -1.84", "Zn 0.00 -1.12 -2.89", "O 0.00 0.80 -3.04", "Zn -3.26 -1.18 -2.81", "Zn 3.26 -1.18 -2.81"]}, "heaped": {"shape": "planar", "raised_atoms": 1, "distances_between_neighbours_ang": [2.29, 2.37, 2.37], "each_atom's_nearest_in_the_slab_ang": ["Zn 4.04", "O 2.08", "O 2.08"], "heights_over_the_clean_slab's_highest_atom_but_H_ang": [3.71, 1.91, 1.91], "largest_move_of_a_slab_atom_but_H_ang": 0.44, "bader_charge_e": 0.39, "atoms'_Hirshfeld_moments_muB": [2.7, 1.6, 1.6], "moment_of_the_cell_muB": 6.0, "highest_filled_and_lowest_empty_level_on_the_mesh_from_the_vacuum_eV": [-4.73, -3.95], "binding_within_the_cluster_lifted_off_and_frozen_eV": 6.56, "binding_of_that_frozen_cluster_to_the_slab_eV": 4.13, "distance_to_its_periodic_image_ang": 9.6, "atoms_from_its_middle_ang": ["Ru 0.00 -0.69 1.20", "Ru -1.15 0.35 -0.60", "Ru 1.15 0.34 -0.60"], "nearest_slab_atoms_ang": ["O 1.64 0.92 -2.54", "O -1.64 0.92 -2.53", "Zn 1.56 -1.18 -2.49", "Zn -1.57 -1.18 -2.49", "Zn 0.00 1.45 -3.42"]}}, "lone_adatom": {"binding_against_the_free_atom_eV": {"r²SCAN+rVV10": 2.35, "PBEsol": 2.58, "rev-vdW-DF2": 2.37}, "in_r²SCAN+rVV10": {"each_atom's_nearest_in_the_slab_ang": ["O 2.29, O 2.29, Zn 2.62"], "heights_over_the_clean_slab's_highest_atom_but_H_ang": [1.26], "largest_move_of_a_slab_atom_but_H_ang": 0.44, "bader_charge_e": 0.42, "atoms'_Hirshfeld_moments_muB": [3.3], "moment_of_the_cell_muB": 4.0, "highest_filled_and_lowest_empty_level_on_the_mesh_from_the_vacuum_eV": [-4.92, -4.07]}}, "free_atom's_unpaired_electrons": {"r²SCAN+rVV10": 4.0, "PBEsol": 4.0, "rev-vdW-DF2": 4.0, "HSE06+D3(BJ)": 4.0}, "bulk_metal_cohesive_energy_eV": {"r²SCAN+rVV10": 6.67, "PBEsol": 7.77, "rev-vdW-DF2": 7.16}, "clean_slab_in_r²SCAN+rVV10": {"band_edges_from_the_vacuum_on_a_2x2_mesh_through_Gamma_eV": [-5.91, -4.65]}, "other_runs": "Those of the lone adatom, the clean slab and the other references are in this pair's record of two atoms, and each smaller cluster's in its own.", "notes_on_the_results": {"doubts": ["With 1 and 2 Ru a reacted structure lies lower in r²SCAN+rVV10, so the intact ones that the energies use are only metastable."]}, "run_times": ["relaxations with a learned potential, and not DFT, 4 runs (131 atoms): 1 to 16 s each on one shared H100.", "search for a cluster's structures on the learned potential PET-MAD-S v1.6.0 (131 atoms): 1,776 s on 8 vCPUs (AMD EPYC).", "search for a cluster's structures on the learned potential PET-OMat-S v1.0.0 (131 atoms): 545 s on 8 vCPUs (AMD EPYC).", "r²SCAN+rVV10 points of a first look at a cluster, in the DFT code, 7 runs (131 atoms): 371 to 1,372 s each on 8 vCPUs (AMD EPYC, Intel Xeon).", "r²SCAN+rVV10 points of a first look at a cluster (first steps chosen on PET-MAD-S v1.6.0, corrected to them), in the DFT code, 10 runs (131 atoms): 620 to 1,404 s each on 8 vCPUs (AMD EPYC, Intel Xeon).", "r²SCAN+rVV10 points of a first look at a cluster (first steps chosen on PET-OMat-S v1.0.0, corrected to them), in the DFT code, 2 runs (131 atoms): 533 to 1,386 s each on 8 vCPUs (Intel Xeon).", "r²SCAN+rVV10 points that relax a cluster (first steps chosen on PET-OMat-S v1.0.0, corrected to them), in the DFT code (131 atoms): 498 s on 8 vCPUs (AMD EPYC).", "r²SCAN+rVV10 points that relax a cluster (first steps chosen on PET-MAD-S v1.6.0, corrected to them), in the DFT code, 2 runs (131 atoms): 755 to 1,495 s each on 8 vCPUs (Intel Xeon).", "r²SCAN+rVV10 points that relax a cluster, in the DFT code (131 atoms): 115 s on 8 vCPUs (Intel Xeon).", "r²SCAN+rVV10 points that relax a cluster, with the search for lower states (first steps chosen on PET-OMat-S v1.0.0, corrected to them), in the DFT code (131 atoms): 599 s on 16 vCPUs (AMD EPYC).", "r²SCAN+rVV10 points that relax a cluster, with the search for lower states, in the DFT code (131 atoms): 672 s on 16 vCPUs (AMD EPYC).", "PBEsol points that relax a cluster, with the search for lower states (first steps chosen on PET-OMat-S v1.0.0, corrected to them), in the DFT code (131 atoms): 390 s on 16 vCPUs (AMD EPYC).", "rev-vdW-DF2 points that relax a cluster, with the search for lower states (first steps chosen on PET-OMat-S v1.0.0, corrected to them), in the DFT code (131 atoms): 907 s on 16 vCPUs (Intel Xeon).", "r²SCAN+rVV10 single points of a cluster lifted off its slab, with the search for lower states, in the DFT code, 2 runs (3 atoms): 125 to 175 s each on 8 vCPUs (AMD EPYC).", "PBEsol points that relax a cluster, with the search for lower states, in the DFT code (131 atoms): 618 s on 16 vCPUs (Intel Xeon).", "rev-vdW-DF2 points that relax a cluster, with the search for lower states, in the DFT code (131 atoms): 610 s on 16 vCPUs (AMD EPYC)."]}